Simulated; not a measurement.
{"subject": "Segregation of F to the Σ27 (115)[1-10] symmetric tilt boundary of Cu (fcc)", "series": ["Guests at the Σ27 (115)[1-10] symmetric tilt boundary of Cu (fcc), in which the guest changes", "F at the grain boundaries of Cu (fcc), in which the boundary changes", "F at the Σ27 (115)[1-10] symmetric tilt boundary of fcc metals, in which the host changes"], "method": "Plane-wave PAW r²SCAN, at a cutoff of 570 eV, with no spin–orbit coupling, zero-point energy or entropy. The periodic cell has 216 sites and one guest for every 1.00 nm² of the boundary, 7.6 Å from its images. Its size is fixed, and its second boundary, whose atoms are held, is 12.5 Å away. The learned potential PET-MAD proposed forms at the boundary from 68 starts. r²SCAN relaxed 9 of those forms, mostly the likeliest to be lowest. The perfect crystal, in a cell of 108 sites, was searched likewise. The starts had the guest both on sites and in holes, and an atom that it replaces goes to the perfect crystal. A guest beside a vacancy wasn't tried, and a large one may lie lower there. Relaxations ran to 0.015 eV/Å, looser than the program's default, on 3 k-points with a Gaussian smearing of 0.25 eV. Each energy is a single point on 24 k-points, at a smearing of 0.15 eV, with a search for lower electronic states, extrapolated to no smearing. In those the program solves a few k-points and interpolates to the rest, which isn't its default, and the search's trials take a coarser mesh. The other cells' meshes are about as dense. The other methods are such single points on r²SCAN's lowest structures, scaled to their own volume of Cu: PBEsol (510 eV, lengths × 0.9964) and RPBE (510 eV, lengths × 1.0269). Neighbours are an element's atoms up to 1.25 times as far as its nearest. A segregation energy is a form's energy less that of the guest's lowest form in the perfect crystal, so a negative one means that the boundary binds it. Whether the guest would dissolve or precipitate isn't tested.", "known_errors": "In our tests on 14 cases in metals, twice the area moved the lowest segregation energy by 0.04 eV on average (6% of the mean size, and at most 0.20 eV), and the change in the work of separation by 0.05 eV on average (5% of the mean size, and at most 0.39 eV). Harder searches on other potentials found a form over 0.05 eV lower, in the bulk or at the boundary, in none of 40 random cases, and on the faces in 1 of 40.", "lab_check": "This sort missed its lab check, of segregation energies in metals. Differences between guests' enthalpies in one metal were off by 0.43 eV, or 139% of their measured size. The median of three of our higher-energy boundaries stood for a polycrystal. Ours is the lowest site's energy at 0 K, while a measurement is made hot, and averages over many sites.", "clean_boundary": {"method": "r²SCAN", "crystal": "fcc", "sigma": 27, "disorientation_deg": 31.59, "energy_J_m2": 0.767, "excess_volume_A": 0.1, "work_of_separation_J_m2": 3.08, "roomiest_hole_radius_A": 1.9, "roomiest_hole_radius_in_the_bulk_A": 1.79, "repeat_in_coincidence_cells": 2, "found_by": "A search of 4,129 trials on interatomic potentials, ranked by the learned PET-MAD, varied the grains' slide, the boundary's number of atoms and its repeat, at the crystal's composition. r²SCAN relaxed the lowest candidates, and this is the lowest of those that ended soundly, or the simplest that ties with it. Another form lies within 3% of its energy."}, "in_the_perfect_crystal": [{"form": "in place of Cu", "r²SCAN": {"site_without_the_guest": {"neighbours": "12 Cu at a mean 2.53 Å", "Voronoi_volume_A3": 11.4}, "guest_off_that_site_A": 0.41, "guest_to_neighbours_A": {"Cu": [2.27, 2.3, 2.31, 2.34, 2.56, 2.56, 2.62, 2.62, 2.81, 2.83, 2.84]}, "guest_Voronoi_volume_A3": 11.7, "largest_move_of_the_host_A": 0.05, "guest_Bader_charge_e": -0.75}}, {"form": "interstitial", "r²SCAN": {"nearest_site_of_the_clean_cell_A": 1.54, "guest_to_neighbours_A": {"Cu": [1.92, 1.92, 1.93, 1.93]}, "guest_Voronoi_volume_A3": 9.8, "largest_move_of_the_host_A": 0.38, "guest_Bader_charge_e": -0.76, "above_the_lowest_eV": 0.9}}], "at_the_boundary": [{"form": "in place of Cu, 1.4 Å from the plane", "such_places_per_nm2": 6.02, "r²SCAN": {"site_without_the_guest": {"neighbours": "11 Cu at a mean 2.49 Å", "Voronoi_volume_A3": 11.5}, "guest_off_that_site_A": 0.41, "guest_to_neighbours_A": {"Cu": [2.15, 2.28, 2.28, 2.33, 2.58, 2.58, 2.68, 2.68]}, "guest_Voronoi_volume_A3": 11.7, "largest_move_of_the_host_A": 0.07, "guest_Bader_charge_e": -0.75, "segregation_energy_eV": -0.38}}, {"form": "in place of Cu, 3.1 Å from the plane", "such_places_per_nm2": 6.02, "r²SCAN": {"site_without_the_guest": {"neighbours": "11 Cu at a mean 2.49 Å", "Voronoi_volume_A3": 11.5}, "guest_off_that_site_A": 0.42, "guest_to_neighbours_A": {"Cu": [2.13, 2.17, 2.34, 2.34, 2.57, 2.59]}, "guest_Voronoi_volume_A3": 11.6, "largest_move_of_the_host_A": 0.08, "guest_Bader_charge_e": -0.75, "segregation_energy_eV": -0.37}}, {"form": "in place of Cu, 0.7 Å from the plane", "such_places_per_nm2": 6.02, "r²SCAN": {"site_without_the_guest": {"neighbours": "12 Cu at a mean 2.53 Å", "Voronoi_volume_A3": 11.3}, "guest_off_that_site_A": 0.57, "guest_to_neighbours_A": {"Cu": [2.12, 2.12, 2.26, 2.54, 2.54, 2.61, 2.62]}, "guest_Voronoi_volume_A3": 11.6, "largest_move_of_the_host_A": 0.25, "guest_Bader_charge_e": -0.76, "segregation_energy_eV": -0.37}}, {"form": "interstitial, 1.6 Å from the plane", "such_places_per_nm2": 6.02, "r²SCAN": {"nearest_site_of_the_clean_cell_A": 1.43, "guest_to_neighbours_A": {"Cu": [2.04, 2.11, 2.11, 2.15, 2.19]}, "guest_Voronoi_volume_A3": 11.2, "largest_move_of_the_host_A": 0.69, "guest_Bader_charge_e": -0.78, "segregation_energy_eV": -0.35}}, {"form": "in place of Cu, 1.4 Å from the plane", "such_places_per_nm2": 6.02, "r²SCAN": {"site_without_the_guest": {"neighbours": "12 Cu at a mean 2.57 Å", "Voronoi_volume_A3": 12.0}, "guest_off_that_site_A": 0.82, "guest_to_neighbours_A": {"Cu": [2.15, 2.15, 2.21, 2.22]}, "guest_Voronoi_volume_A3": 12.4, "largest_move_of_the_host_A": 0.24, "guest_Bader_charge_e": -0.77, "segregation_energy_eV": -0.32}}, {"form": "in place of Cu, 1.0 Å from the plane", "such_places_per_nm2": 6.02, "r²SCAN": {"site_without_the_guest": {"neighbours": "12 Cu at a mean 2.55 Å", "Voronoi_volume_A3": 11.5}, "guest_off_that_site_A": 0.73, "guest_to_neighbours_A": {"Cu": [2.2, 2.21, 2.25, 2.27, 2.34, 2.66, 2.67]}, "guest_Voronoi_volume_A3": 11.8, "largest_move_of_the_host_A": 0.21, "guest_Bader_charge_e": -0.76, "segregation_energy_eV": -0.32}}], "lowest_form": {"segregation_energy_eV": {"r²SCAN": -0.38, "PBEsol": -0.36, "RPBE": -0.31}, "agreement": "The methods agree on the sign. In r²SCAN, PBEsol and RPBE the boundary binds the guest. They span 0.07 eV, or 18% of the largest."}, "cohesion": {"method": "The cell is parted at the weakest cut that was found for the clean boundary (others may be as weak) by 13 Å of vacuum, with a dipole correction, and relaxed. The change in the work of separation is the guest's energy on the faces less that in its lowest form at the boundary (Rice and Wang's measure), so a positive one strengthens it and a negative one embrittles it. This is ideal brittle parting, with no plasticity, and it matters only as far as the guest gathers there. r²SCAN relaxed 4 of the potential's forms on the faces.", "lab_check": "This sort passed its lab check, of the sign of a guest's effect on cohesion in metals. Most of those measurements are loose, and the size of the change is unchecked.", "with_the_guest_in_its_lowest_form_on_or_just_under_either_face": {"form": "added, 1.5 Å beyond the outermost plane of a face", "r²SCAN": {"guest_to_neighbours_A": {"Cu": [1.92, 1.92]}, "largest_move_of_the_host_A": 0.16, "guest_Bader_charge_e": -0.71, "change_in_work_function_eV": 0.44, "segregation_energy_eV": -2.83}, "change_in_work_of_separation_eV_per_guest": {"r²SCAN": -2.45, "PBEsol": -2.56, "RPBE": -2.35}, "at_this_coverage": {"r²SCAN": {"J_m2": -0.39, "percent_of_the_clean_work": -12.8}}, "agreement": "The methods agree on the sign. In r²SCAN, PBEsol and RPBE it lowers the work of separation of the boundary. They span 0.21 eV, or 8% of the largest."}, "with_the_guest_left_where_that_cut_finds_it": {"form": "0.7 Å beyond the outermost plane of a face, with one Cu site left empty 2.4 Å away", "r²SCAN": {"site_without_the_guest": {"neighbours": "8 Cu at a mean 2.54 Å"}, "guest_off_that_site_A": 2.37, "guest_to_neighbours_A": {"Cu": [1.93, 1.93]}, "largest_move_of_the_host_A": 0.16, "guest_Bader_charge_e": -0.72, "change_in_work_function_eV": 0.23, "segregation_energy_eV": -2.09}, "change_in_work_of_separation_eV_per_guest": {"r²SCAN": -1.71, "PBEsol": -1.76, "RPBE": -1.73}, "at_this_coverage": {"r²SCAN": {"J_m2": -0.27, "percent_of_the_clean_work": -8.9}}, "agreement": "The methods agree on the sign. In r²SCAN, PBEsol and RPBE it lowers the work of this parting, which isn't the easiest. They span 0.05 eV, or 3% of the largest."}}, "structure": {"about": "The lowest form at the boundary, relaxed in r²SCAN, in Å, from the guest outwards. The boundary is normal to z.", "cell": [[7.585, 0.0, 0.0], [0.0, 13.138, 0.0], [0.0, 0.0, 24.966]], "atoms": "F 0.00 0.00 0.00; Cu 0.00 1.54 -1.50; Cu 1.29 1.75 0.68; Cu -1.29 1.76 0.68; Cu 0.00 -0.80 -2.18; Cu -2.55 -0.33 0.23; Cu 2.55 -0.33 0.23; Cu 1.26 -2.27 -0.65; Cu -1.27 -2.27 -0.65; Cu 0.00 0.37 2.69; Cu 1.26 -1.66 1.89; Cu -1.26 -1.66 1.89; Cu 2.54 1.50 -1.47; Cu -2.54 1.50 -1.47; Cu 2.53 -0.81 -2.19; Cu -2.53 -0.81 -2.19; Cu -2.52 0.39 2.63; Cu 2.52 0.39 2.63; Cu -0.01 -3.62 0.92; Cu 0.00 2.92 2.35; Cu 0.00 3.74 -0.40; Cu -1.26 0.83 -3.54; Cu 1.27 0.83 -3.54; Cu 0.00 -3.21 -2.60; Cu 3.79 1.74 0.66; Cu -1.26 3.34 -2.55; Cu 1.27 3.34 -2.55; Cu 3.79 -2.26 -0.66; Cu 2.52 -3.61 0.92; Cu -2.53 -3.61 0.92; Cu 2.53 2.94 2.35; Cu 2.53 3.74 -0.41; Cu -2.52 3.74 -0.41; Cu -2.53 2.94 2.35; Cu 3.79 -1.66 1.91; Cu 0.00 -2.81 3.64; Cu -1.26 -1.57 -4.18; Cu 1.27 -1.57 -4.18; Cu -1.27 1.81 4.27; Cu 1.27 1.81 4.27; Cu -2.53 -3.21 -2.60; Cu 2.53 -3.21 -2.61; Cu -1.26 -0.79 4.64; Cu 1.27 -0.79 4.64; Cu -1.26 -4.76 -1.00; Cu 1.26 -4.76 -1.00; Cu 1.26 4.90 1.35; Cu -1.26 4.90 1.35; Cu -3.79 0.83 -3.55; Cu -2.53 -2.82 3.66; Cu 2.53 -2.82 3.66; Cu 0.01 2.61 -4.62; Cu 1.26 -4.83 2.58; Cu -1.27 -4.83 2.58; Cu 0.01 0.09 -5.62; Cu -3.79 3.34 -2.55; Cu -3.79 -1.58 -4.19; Cu -2.52 2.61 -4.62; Cu 2.54 2.61 -4.62; Cu 1.26 4.30 3.91; Cu -1.27 4.30 3.91; Cu -3.79 1.80 4.27; Cu -3.79 -0.78 4.64; Cu -1.26 5.79 -1.38; Cu 1.27 5.79 -1.38; Cu -2.52 0.08 -5.62; Cu 2.53 0.08 -5.62; Cu -3.79 -4.76 -1.00; Cu -1.26 -3.96 -4.61; Cu 1.27 -3.96 -4.61; Cu 0.00 -6.18 0.62; Cu 0.01 5.14 -3.61; Cu 0.01 0.92 6.24; Cu -3.79 4.90 1.34; Cu 0.01 -5.64 -2.97; Cu 0.01 -2.27 -6.25; Cu 3.79 -4.82 2.58; Cu -2.53 -6.18 0.62; Cu 2.53 -6.18 0.62; Cu -1.26 -3.24 5.79; Cu 1.27 -3.24 5.79; Cu 0.00 3.36 5.86; Cu -2.51 5.13 -3.61; Cu 2.54 5.14 -3.61; Cu -2.52 0.92 6.23; Cu 2.54 0.92 6.23; Cu -2.52 -5.65 -2.97; Cu 2.53 -5.65 -2.97; Cu 0.00 -5.07 4.71; Cu 0.00 6.24 3.02; Cu 3.79 4.30 3.91; Cu 0.01 -1.44 6.87; Cu -3.79 5.78 -1.37; Cu -1.25 1.89 -6.68; Cu 1.28 1.89 -6.68; Cu -2.51 -2.27 -6.25; Cu 2.54 -2.27 -6.25; Cu -3.78 -3.96 -4.61; Cu -2.53 3.36 5.86; Cu 2.53 3.36 5.86; Cu -1.25 4.38 -5.69; Cu 1.28 4.38 -5.69; Cu 2.52 -5.08 4.71; Cu -2.53 -5.08 4.71; Cu 2.53 6.24 3.02; Cu -2.53 6.24 3.02; Cu -2.52 -1.44 6.86; Cu 2.54 -1.44 6.86; Cu -3.79 -3.24 5.79; Cu -3.78 1.89 -6.69; Cu -0.01 5.77 5.44; Cu -1.25 -0.57 -7.85; Cu 1.28 -0.57 -7.86; Cu -3.78 4.38 -5.69; Cu 0.02 -4.71 -6.62; Cu -1.25 -6.34 -5.04; Cu 1.28 -6.34 -5.04; Cu 2.52 5.77 5.44; Cu -2.54 5.77 5.44; Cu -1.25 2.61 7.87; Cu 1.27 2.61 7.87; Cu -1.25 0.22 8.30; Cu 1.28 0.22 8.30; Cu -2.51 -4.71 -6.62; Cu 2.55 -4.71 -6.62; Cu 0.02 3.72 -7.77; Cu -3.78 -0.57 -7.85; Cu 0.01 -3.96 7.86; Cu -1.25 -3.16 -8.22; Cu 1.28 -3.16 -8.22; Cu -3.78 -6.35 -5.04; Cu 0.02 1.47 -8.82; Cu -2.51 3.72 -7.77; Cu -1.27 -5.73 6.79; Cu 1.26 -5.73 6.79; Cu 2.55 3.72 -7.77; Cu -1.26 4.99 7.44; Cu 1.27 4.99 7.44; Cu -3.78 2.61 7.87; Cu -3.78 0.22 8.29; Cu -2.52 -3.96 7.86; Cu 2.54 -3.96 7.86; Cu 0.02 6.02 -7.04; Cu -2.51 1.47 -8.82; Cu -1.25 -2.19 8.94; Cu 1.28 -2.19 8.94; Cu 2.55 1.47 -8.82; Cu -3.78 -3.16 -8.22; Cu -2.51 6.02 -7.04; Cu 2.55 6.02 -7.04; Cu 3.79 -5.73 6.79; Cu -3.79 4.99 7.44; Cu -3.78 -2.19 8.94; Cu 0.02 -1.75 -9.85; Cu 0.02 1.86 9.87; Cu 0.02 -0.55 10.29; Cu -2.51 -1.75 -9.85; Cu 2.55 -1.75 -9.85; Cu -1.24 -5.66 -8.57; Cu 1.29 -5.66 -8.57; Cu -2.51 1.86 9.87; Cu 2.55 1.86 9.87; Cu 0.01 4.30 9.51; Cu -1.25 3.46 -9.90; Cu 1.28 3.46 -9.90; Cu -2.50 -0.55 10.29; Cu 2.55 -0.55 10.29; Cu -1.25 0.31 -10.57; Cu 1.28 0.31 -10.57; Cu -2.52 4.30 9.51; Cu 2.54 4.30 9.51; Cu -3.77 -5.66 -8.57; Cu 0.02 5.54 -9.46; Cu 0.00 -6.48 8.87; Cu 0.02 -4.30 -10.14; Cu -1.25 -4.68 9.93; Cu 1.28 -4.68 9.93; Cu -3.77 3.46 -9.90; Cu -3.77 0.31 -10.57; Cu -2.51 5.54 -9.46; Cu 2.55 5.54 -9.46; Cu -2.52 -6.48 8.87; Cu 2.53 -6.48 8.87; Cu -2.51 -4.30 -10.14; Cu 2.55 -4.30 -10.14; Cu 0.02 -2.85 11.02; Cu -3.78 -4.68 9.93; Cu -2.51 -2.85 11.02; Cu 2.55 -2.85 11.02; Cu 0.02 2.26 -11.57; Cu -1.24 0.91 11.82; Cu 1.29 0.91 11.82; Cu -1.25 3.41 11.47; Cu 1.28 3.41 11.47; Cu -2.51 2.26 -11.57; Cu 2.55 2.26 -11.57; Cu -1.25 -3.11 -11.81; Cu 1.28 -3.11 -11.81; Cu 0.02 -1.03 -12.25; Cu -3.77 0.91 11.82; Cu -2.51 -1.03 -12.25; Cu -3.78 3.41 11.47; Cu 2.55 -1.03 -12.25; Cu -1.25 6.00 11.10; Cu 1.28 5.99 11.10; Cu -3.77 -3.11 -11.81; Cu 0.02 4.82 -11.86; Cu -1.25 -6.26 -11.14; Cu 1.28 -6.26 -11.14; Cu -2.51 4.82 -11.86; Cu 2.55 4.82 -11.86; Cu 0.02 -5.10 12.07; Cu -3.78 6.00 11.11; Cu -3.77 -6.26 -11.14; Cu -2.51 -5.10 12.07; Cu 2.55 -5.10 12.07"}, "run_times": ["relaxations with the learned potential PET-MAD, which propose the guest's sites, 4 runs (108 to 216 atoms): 140 to 946 s each on 16 vCPUs (AMD EPYC, Intel Xeon).", "r²SCAN relaxation, 5 runs (108 to 109 atoms): 110 to 409 s each on 8 vCPUs (AMD EPYC).", "r²SCAN single point, with a search for lower electronic states, in the DFT code, 12 runs (108 to 217 atoms): 37 to 137 s each on one H100.", "r²SCAN single point, with a search for lower electronic states, in the DFT code (109 atoms): 39 s on one H200.", "PBEsol stresses of the perfect crystal, for its lattice, in the DFT code (1 atoms): 4 s on 16 vCPUs (AMD EPYC).", "PBEsol single point, with a search for lower electronic states, in the DFT code, 7 runs (108 to 217 atoms): 25 to 47 s each on one H100.", "RPBE stresses of the perfect crystal, for its lattice, in the DFT code (1 atoms): 5 s on 16 vCPUs (AMD EPYC).", "RPBE single point, with a search for lower electronic states, in the DFT code, 7 runs (108 to 217 atoms): 25 to 56 s each on one H100.", "r²SCAN relaxation, 11 runs (216 to 217 atoms): 164 to 786 s each on 16 vCPUs (AMD EPYC, AMD EPYC 9755, Intel Xeon, Intel Xeon 6975P-C).", "r²SCAN single point, with a search for lower electronic states, in the DFT code (216 atoms): 1,055 s on 32 vCPUs (Intel Xeon).", "r²SCAN relaxation, 7 runs (216 to 217 atoms): 15 to 27 s each on one H100."]}